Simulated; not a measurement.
{"material": "P4/mmm FeNi(001) on Pbca HfO₂(010)", "family": "metals on semiconductors and insulators", "design": {"substrate": "HfO2 Pbca", "film": "FeNi", "fit": 1}, "method": "One abrupt interface between two stoichiometric slabs in vacuum, at 0 K, with the film strained to the substrate. Indices are on the axes of each space group's standard setting. Each crystal was relaxed beforehand in r²SCAN+rVV10 in VASP. The learned potential PET-MAD ranked its faces and endings, and with D3 chose the arrangement, and but for magnetic metals and some other magnets set the film's thinning and inner displacements and each slab's far face, which DFT holds as they are. r²SCAN+rVV10 in our DFT code (PAW, 480 eV, dipole correction) relaxed up to 6 Å on each side of the interface, and the same atoms of each slab alone, for up to three pairs of endings. The values are those of the pair with the highest work of separation less the cost of its two cuts, which is the potential's less what the bare slabs gain in DFT. Band edges are those of the unstrained bulk crystals in HSE06, plus any spin–orbit shift from r²SCAN in VASP, lined up by the atoms' potentials in each slab's middle, and followed to the interface along any field there.", "check_against_measurements": {"summary": "The barriers were compared with published measurements on 249 pairs, whatever face was measured and with a pair's two barriers related by its measured gap, and were 0.45 eV off for electrons and 0.53 for holes (root mean square), with the largest misses on wide gaps. Their differences between two substrates under one metal beat predicting none, though for electrons only narrowly without the gaps of over 5 eV, but those between two metals on one substrate didn't: they were 0.44 eV off against 0.38, though 70% of those measured at 0.2 eV or more had the right sign. The works were compared with those of 62 pairs, mostly from liquid drops on ceramics or glass and then raised by 28% (the median by which the solid metals' calculated surface energies exceed their liquids' measured surface tensions), and were 0.76 J/m² too high on average, most of all on nitrides, SiC and diamond, and their differences were worse than predicting none (1.04 against 0.54 J/m²). The dipole is unchecked. Where two metals' barriers were calculated to differ by 0.65 eV or more, the measured difference was typically a third of that, so a ranking of metals is the calculation's, and may not hold in real contacts. The 25 electron barriers that were calculated at 0.6 eV or less, with 1.5 eV or more for holes, were 0.5 eV too low on average. About a fifth of the library was added after this comparison: most of its magnets, ordered alloys and semimetals, every crystal of over 24 atoms, and those with Pr, Nd or a noble gas. Eleven electron barriers with those metals, seven of them Cr's, were then 0.77 eV off, or 0.43 without Cr on BN, which was 2.2 eV too low. Three more were stopped unfinished.", "properties": {"electron barrier": {"bar": "missed, with an error in a change of substrate of 0.63 eV, against a bar of 0.40 and 1.31 for predicting no change", "least_change_taken_as_resolved": "0.65 eV"}, "hole barrier": {"bar": "missed, with an error in a change of substrate of 0.80 eV, against a bar of 0.40 and 1.71 for predicting no change", "least_change_taken_as_resolved": "0.8 eV"}}, "failed": {"a barrier's change between two metals on one substrate": "an error of 0.44 eV, against a bar of 0.40 and 0.38 for predicting no change", "work of separation": "an error in a change of 1.04 J/m², against a bar of 0.45 and 0.54 for predicting no change"}}, "known_limit": "Against measurements of liquid metals on crystals with a gap, this method's works of separation did worse than predicting no change. They are those of ideal, clean faces, and can be many times the measured ones, above all on diamond, SiC and nitrides.", "warnings": ["r²SCAN often makes a magnetic metal's moments too large, as it may FeNi's.", "Nothing tests how far the two crystals would react in time, or whether this interface could be grown. Other faces, endings or oxygen contents can give very different values."], "substrate": {"formula": "HfO2", "space_group": "Pbca", "lattice_lengths_A": [5.037, 9.968, 5.214], "face": "(010)", "cells_in_the_ending": 1, "outer_planes_before_relaxing": "O₂, Hf₂ at 0.9 Å, O₂ at 1.8 Å, O₂ at 2.3 Å", "on_the_relaxed_bare_face": "each element's outermost atom lies at a depth of 0.0 Å for O and 1.0 Å for Hf", "hse06_gap_eV": 6.01, "r2scan_rvv10_gap_without_spin_orbit_coupling_eV": 4.88, "spin_orbit_coupling_included": true, "bare_ionisation_energy_eV": 8.65, "bare_electron_affinity_eV": 2.64}, "film": {"formula": "FeNi", "space_group": "P4/mmm", "lattice_lengths_A": [2.498, 2.498, 3.536], "face": "(001)", "cells_in_the_ending": 1, "outer_planes_before_relaxing": "Fe, Ni at 1.8 Å", "on_the_relaxed_bare_face": "each element's outermost atom lies at a depth of 0.0 Å for Fe and 1.7 Å for Ni", "note": "The lattice lengths are the unstrained crystal's, and the bare levels the strained film's.", "bare_work_function_eV": 4.77}, "fit": "4 cells of FeNi(001) on 1 of HfO₂(010), with [010] along [100], in 26.3 Å² and 80 atoms; the film is strained by +4.4% and +0.8% in the plane and −2.9% along its normal", "values": {"electron_barrier_eV": 0.75, "hole_barrier_eV": 5.26, "work_of_separation_J_per_m2": 2.31, "shortest_distance_across_A": 2.05, "interface_dipole_eV": 1.38}, "standard_errors": {}, "definitions": {"electron_barrier_eV": "The substrate's conduction edge less the Fermi level.", "hole_barrier_eV": "The Fermi level less the substrate's valence edge.", "work_of_separation_J_per_m2": "The energy to part the interface into two relaxed slabs, with the film still strained.", "shortest_distance_across_A": "The shortest distance between an atom of the substrate and one of the film.", "interface_dipole_eV": "How far joining raises the film's levels against the substrate's, from where a common vacuum level puts them."}, "search": ["the learned potential PET-MAD, with D3's dispersion, relaxed 32 placings of 2 pairs of endings, and has a work of separation of 3.55 J/m² for this one", "HfO₂ ends, before relaxing and in one cell of its face, in O₂, Hf₂ at 0.9 Å, O₂ at 1.8 Å, O₂ at 2.3 Å", "FeNi ends, before relaxing and in one cell of its face, in Fe, Ni at 1.8 Å", "the potential has no spin, and was given Cr in place of Fe", "in the search, magnetic FeNi kept its bulk's structure throughout"], "other_endings": [], "bonding": "shortest distance across 2.05 Å (Fe–O, the film's atom first); contacts within 1.17 times their covalent radii and 0.7 Å of both atoms' shortest: Fe–O 15.2 per nm² at 2.05–2.07 Å", "magnetism": ["bulk FeNi is ferromagnetic, with 2.9 µB on Fe and 0.7 µB on Ni and 3.5 µB for each formula unit, which came lowest from 10 collinear starts in VASP's r²SCAN before it was relaxed, by 135 meV for each magnetic atom; longer and non-collinear orders weren't tried, and the real crystal's may differ", "in our DFT code's spheres, which differ from VASP's, its magnetic atoms nearest the interface have 2.9 µB on Fe, against 3.1 µB on Fe at the bare face; inside the slab they have 3.0 µB on Fe and 0.8 µB on Ni", "with spins started as in the bulk, the joined cell has 58.6 µB, and its parts 59.0"], "moments_of_the_structures_atoms_bohr_magnetons": [-0.0, -0.0, 0.0, 0.0, -0.0, -0.0, -0.0, -0.0, 0.0, 0.0, -0.0, -0.0, -0.0, -0.0, 0.0, 0.0, -0.0, -0.0, -0.0, -0.0, 0.0, 0.0, -0.0, -0.0, -0.0, -0.0, 0.0, 0.0, -0.0, -0.0, -0.0, -0.0, 0.0, 0.0, 0.0, 0.0, -0.0, -0.0, -0.0, -0.0, -0.0, -0.0, -0.0, -0.0, -0.02, -0.02, 0.05, 0.05, 0.83, 3.02, 0.81, 2.99, 0.81, 2.99, 0.83, 2.91, 0.83, 3.02, 0.81, 2.99, 0.81, 2.99, 0.83, 2.9, 0.83, 3.02, 0.82, 2.99, 0.82, 2.99, 0.87, 2.89, 0.83, 3.02, 0.82, 2.99, 0.82, 2.99, 0.88, 2.91], "structure": {"cell_A": [[5.037, 0.0, 0.0], [0.0, 5.214, 0.0], [0.0, 0.0, 46.08]], "symbols": "O O Hf Hf O O O O Hf Hf O O O O Hf Hf O O O O Hf Hf O O O O Hf Hf O O O O Hf Hf O O O O Hf Hf O O O O Hf Hf O O Ni Fe Ni Fe Ni Fe Ni Fe Ni Fe Ni Fe Ni Fe Ni Fe Ni Fe Ni Fe Ni Fe Ni Fe Ni Fe Ni Fe Ni Fe Ni Fe", "substrate_atoms": 48, "positions_from_the_learned_potential_A": [[4.57, 4.41, 6.57], [2.06, 3.42, 6.57], [3.69, 2.94, 7.57], [1.17, 4.88, 7.57], [2.49, 1.2, 8.38], [5.0, 1.41, 8.38], [2.56, 3.92, 8.99], [0.04, 3.9, 8.99], [1.27, 2.38, 9.83], [3.79, 0.23, 9.83], [0.63, 0.66, 10.77], [3.15, 1.95, 10.77], [3.17, 4.57, 11.59], [0.65, 3.25, 11.59], [3.81, 2.79, 12.53], [1.29, 5.03, 12.53], [5.02, 1.24, 13.44], [2.51, 1.36, 13.44], [0.01, 3.97, 13.91], [2.53, 3.85, 13.91], [1.23, 2.42, 14.83], [3.75, 0.18, 14.83], [1.86, 0.64, 15.76], [4.37, 1.96, 15.76], [4.37, 4.57, 16.58], [1.86, 3.25, 16.58], [3.75, 2.79, 17.51], [1.23, 5.03, 17.51], [2.53, 1.24, 18.43], [0.01, 1.36, 18.43], [2.51, 3.97, 18.9], [5.02, 3.85, 18.9], [1.29, 2.42, 19.81], [3.81, 0.18, 19.81], [0.62, 0.68, 20.81], [3.13, 1.93, 20.81], [3.16, 4.55, 21.58], [0.64, 3.27, 21.58], [3.84, 2.77, 22.49], [1.32, 5.05, 22.49], [0.03, 1.32, 23.5], [2.55, 1.28, 23.5], [0.08, 3.99, 23.92], [2.6, 3.83, 23.92], [1.29, 2.46, 24.82], [3.8, 0.14, 24.83], [2.54, 1.32, 26.05], [0.02, 1.31, 26.05], [1.28, 1.32, 39.51], [2.54, 0.02, 37.8], [1.28, 1.32, 36.08], [2.54, 0.02, 34.36], [1.28, 1.32, 32.65], [2.54, 0.02, 30.93], [1.28, 1.32, 29.21], [2.54, 0.02, 27.49], [3.79, 1.32, 39.51], [0.02, 0.02, 37.8], [3.79, 1.32, 36.08], [0.02, 0.02, 34.36], [3.79, 1.32, 32.65], [0.02, 0.02, 30.93], [3.79, 1.32, 29.21], [0.02, 0.02, 27.49], [1.28, 3.93, 39.51], [2.54, 2.62, 37.8], [1.28, 3.93, 36.08], [2.54, 2.62, 34.36], [1.28, 3.93, 32.65], [2.54, 2.62, 30.93], [1.28, 3.93, 29.21], [2.54, 2.62, 27.49], [3.79, 3.93, 39.51], [0.02, 2.62, 37.8], [3.79, 3.93, 36.08], [0.02, 2.62, 34.36], [3.79, 3.93, 32.65], [0.02, 2.62, 30.93], [3.79, 3.93, 29.21], [0.02, 2.62, 27.49]], "relaxed_positions_A": [[4.57, 4.41, 6.57], [2.06, 3.42, 6.57], [3.69, 2.94, 7.57], [1.17, 4.88, 7.57], [2.49, 1.2, 8.38], [5.0, 1.41, 8.38], [2.56, 3.92, 8.99], [0.04, 3.9, 8.99], [1.27, 2.38, 9.83], [3.79, 0.23, 9.83], [0.63, 0.66, 10.77], [3.15, 1.95, 10.77], [3.17, 4.57, 11.59], [0.65, 3.25, 11.59], [3.81, 2.79, 12.53], [1.29, 5.03, 12.53], [5.02, 1.24, 13.44], [2.51, 1.36, 13.44], [0.01, 3.97, 13.91], [2.53, 3.85, 13.91], [1.23, 2.42, 14.83], [3.75, 0.18, 14.83], [1.86, 0.64, 15.76], [4.37, 1.96, 15.76], [4.37, 4.57, 16.58], [1.86, 3.25, 16.58], [3.75, 2.79, 17.51], [1.23, 5.03, 17.51], [2.53, 1.24, 18.43], [0.01, 1.36, 18.43], [2.51, 3.97, 18.9], [5.02, 3.85, 18.9], [1.29, 2.42, 19.81], [3.81, 0.18, 19.81], [0.65, 0.65, 20.76], [3.17, 1.95, 20.76], [3.17, 4.56, 21.55], [0.65, 3.26, 21.55], [3.82, 2.79, 22.5], [1.3, 5.03, 22.5], [0.02, 1.31, 23.42], [2.53, 1.3, 23.42], [0.06, 3.98, 23.91], [2.57, 3.84, 23.9], [1.27, 2.41, 24.81], [3.79, 0.2, 24.81], [2.53, 1.32, 25.97], [0.01, 1.29, 25.97], [1.27, 1.31, 39.53], [2.53, 0.01, 37.81], [1.27, 1.31, 36.09], [2.53, 0.01, 34.37], [1.27, 1.31, 32.66], [2.53, 0.01, 30.93], [1.27, 1.31, 29.2], [2.55, -0.04, 27.52], [3.79, 1.31, 39.53], [0.01, 0.01, 37.81], [3.79, 1.31, 36.09], [0.01, 0.01, 34.37], [3.79, 1.31, 32.66], [0.01, 0.01, 30.93], [3.79, 1.32, 29.2], [-0.01, -0.05, 27.51], [1.27, 3.92, 39.53], [2.53, 2.62, 37.81], [1.27, 3.92, 36.09], [2.53, 2.62, 34.37], [1.27, 3.92, 32.66], [2.53, 2.62, 30.93], [1.27, 3.92, 29.2], [2.51, 2.68, 27.51], [3.79, 3.92, 39.53], [0.01, 2.62, 37.81], [3.79, 3.92, 36.09], [0.01, 2.62, 34.37], [3.79, 3.92, 32.66], [0.01, 2.62, 30.93], [3.79, 3.92, 29.21], [0.02, 2.67, 27.51]], "largest_force_eV_per_A": 0.069}, "run_times": ["structure search with the learned potential PET-MAD and D3 (80 atoms): 182 s on 16 vCPUs (AMD EPYC).", "r²SCAN+rVV10 potentials and edges of a bulk crystal in our DFT code (24 atoms): 12 s on 16 vCPUs (Intel Xeon).", "HSE06 band edges of a bulk crystal in our DFT code (24 atoms): 25 s on 60 vCPUs (AMD EPYC).", "r²SCAN+rVV10 relaxation of a slab in our DFT code, 3 runs (32 to 80 atoms): 76 to 1,173 s each on 16 vCPUs (AMD EPYC).", "r²SCAN+rVV10 single point of a slab in our DFT code, 3 runs (32 to 80 atoms): 60 to 432 s each on 16 vCPUs (AMD EPYC)."]}